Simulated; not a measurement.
{"series": "B at the Σ3 (112)[1-10] symmetric tilt boundary of fcc metals", "what_changes": "the host", "about": "These values are gathered from the members' own records, and the series may have further members that aren't given here. A pair of members is compared in the methods that have both. The methods disagree on it if two put it in opposite orders, each by more than any stated margin, and it's otherwise too close to tell if one is within that margin. Signs are counted likewise. A percentage is null where the mean size is within the margin. Agreement between methods doesn't show that they're right.", "quantities": [{"quantity": "segregation energy, in eV: the guest's lowest form at the boundary less its lowest in the bulk, so negative where it's bound", "methods_and_checks": ["r²SCAN relaxations, from a learned potential's search, with the other methods as single points on those structures, scaled to their own lattices. They're at 0 K, with one guest in a small periodic cell. In our tests on 14 cases in metals, twice the area moved the lowest segregation energy by 0.04 eV on average (6% of the mean size, and at most 0.20 eV), and the change in the work of separation by 0.05 eV on average (5% of the mean size, and at most 0.39 eV). Harder searches on other potentials found a form over 0.05 eV lower, in the bulk or at the boundary, in none of 40 random cases, and on the faces in 1 of 40. This sort missed its lab check, of segregation energies in metals. Differences between guests' enthalpies in one metal were off by 0.43 eV, or 139% of their measured size. The median of three of our higher-energy boundaries stood for a polycrystal. Ours is the lowest site's energy at 0 K, while a measurement is made hot, and averages over many sites."], "members": [{"member": "Cu", "r²SCAN": -1.09, "PBEsol": -1.11, "RPBE": -0.88}, {"member": "Rh", "r²SCAN": -1.08, "PBEsol": -1.25, "RPBE": -0.95}, {"member": "Ir", "r²SCAN": -1.6, "PBEsol": -1.73, "RPBE": -1.45}], "agreement": {"margin": 0.05, "all methods": {"on_each_member's_sign": {"agree": 3, "disagree": 0}, "on_each_pair's_order": {"agree": 2, "disagree": 0, "too_close_to_tell": 1}}, "PBEsol against r²SCAN": {"on_each_member's_sign": {"agree": 3, "disagree": 0}, "on_each_pair's_order": {"agree": 2, "disagree": 0, "too_close_to_tell": 1}, "mean_difference": -0.107, "mean_absolute_difference_as_percent_of_the_mean_size": 8.5, "mean_absolute_difference_in_changes_between_members_as_percent_of_their_mean_size": 28.8}, "RPBE against r²SCAN": {"on_each_member's_sign": {"agree": 3, "disagree": 0}, "on_each_pair's_order": {"agree": 2, "disagree": 0, "too_close_to_tell": 1}, "mean_difference": 0.163, "mean_absolute_difference_as_percent_of_the_mean_size": 13.0, "mean_absolute_difference_in_changes_between_members_as_percent_of_their_mean_size": 15.4}}}, {"quantity": "change in the ideal work of separation, in eV for each guest, when the boundary is parted into two free faces, with the guest in its lowest form on or just under either face", "methods_and_checks": ["r²SCAN relaxations, from a learned potential's search, with the other methods as single points on those structures, scaled to their own lattices. They're at 0 K, with one guest in a small periodic cell. In our tests on 14 cases in metals, twice the area moved the lowest segregation energy by 0.04 eV on average (6% of the mean size, and at most 0.20 eV), and the change in the work of separation by 0.05 eV on average (5% of the mean size, and at most 0.39 eV). Harder searches on other potentials found a form over 0.05 eV lower, in the bulk or at the boundary, in none of 40 random cases, and on the faces in 1 of 40. This sort passed its lab check, of the sign of a guest's effect on cohesion in metals. Most of those measurements are loose, and the size of the change is unchecked."], "members": [{"member": "Cu", "r²SCAN": 0.29, "PBEsol": 0.34, "RPBE": 0.38}, {"member": "Rh", "r²SCAN": 0.13, "PBEsol": 0.26, "RPBE": 0.2}, {"member": "Ir", "r²SCAN": -0.49, "PBEsol": -0.35, "RPBE": -0.33}], "agreement": {"margin": 0.05, "all methods": {"on_each_member's_sign": {"agree": 3, "disagree": 0}, "on_each_pair's_order": {"agree": 3, "disagree": 0}}, "PBEsol against r²SCAN": {"on_each_member's_sign": {"agree": 3, "disagree": 0}, "on_each_pair's_order": {"agree": 3, "disagree": 0}, "mean_difference": 0.107, "mean_absolute_difference_as_percent_of_the_mean_size": 35.2, "mean_absolute_difference_in_changes_between_members_as_percent_of_their_mean_size": 11.5}, "RPBE against r²SCAN": {"on_each_member's_sign": {"agree": 3, "disagree": 0}, "on_each_pair's_order": {"agree": 3, "disagree": 0}, "mean_difference": 0.107, "mean_absolute_difference_as_percent_of_the_mean_size": 35.2, "mean_absolute_difference_in_changes_between_members_as_percent_of_their_mean_size": 11.5}}}]}